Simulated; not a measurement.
{"series": "Adsorption of the hydrogen halides on Si(111), with one OH on each top Si atom", "what_changes": "the halogen", "about": "These values are gathered from the members' own records, and the series may have further members that aren't given here. A pair of members is compared in the methods that have both. The methods disagree on it if two put it in opposite orders, each by more than any stated margin, and it's otherwise too close to tell if one is within that margin. Signs are counted likewise. A percentage is null where the mean size is within the margin. Agreement between methods doesn't show that they're right.", "quantities": [{"quantity": "adsorption energy, in eV", "methods_and_checks": ["Plane-wave PAW DFT, with one adsorbate in a periodic slab's cell. A learned potential proposed the poses, r²SCAN+rVV10 relaxed the best, and the other functionals took its lowest structure, which they relaxed again on metals and left as it was elsewhere, so another form may be lower in them. Each value is for the lowest structure found in which the adsorbate stays whole, counted from the clean slab and the free adsorbate, and is negative for binding. A member that reacted in every start, or in effect in its lowest structure, is missing. Reactions weren't searched for and no barrier was calculated, so a member with no remark on a lower product may be only metastable too. Members can also differ in their cell, as each one's coverage shows, and unlike surfaces in their slab's thickness and in how fully they're ended."], "members": [{"member": "HF", "note": "0.9 per nm²; hydrogen-bonded; its class is unchecked against measurements", "r²SCAN+rVV10": -0.8, "rev-vdW-DF2": -0.76, "RPBE-D3": -0.64, "HSE06-D3": -0.73, "ωB97M-V": -0.7}, {"member": "HCl", "note": "0.9 per nm²; H bonded to the surface's O at 1.21 Å, hydrogen-bonded, with 1 Cl–H bond much stretched; its class is unchecked against measurements; its own record has a doubt", "r²SCAN+rVV10": -0.56, "rev-vdW-DF2": -0.54, "RPBE-D3": -0.41, "HSE06-D3": -0.54, "ωB97M-V": -0.38}, {"member": "HBr", "note": "0.9 per nm²; hydrogen-bonded; the search also met a lower product of a reaction, at -0.64 eV in r²SCAN+rVV10; its class is unchecked against measurements", "r²SCAN+rVV10": -0.22, "rev-vdW-DF2": -0.21, "RPBE-D3": -0.2, "HSE06-D3": -0.24, "ωB97M-V": -0.21}], "agreement": {"margin": 0.05, "all methods": {"on_each_member's_sign": {"agree": 3, "disagree": 0}, "on_each_pair's_order": {"agree": 3, "disagree": 0}}, "rev-vdW-DF2 against r²SCAN+rVV10": {"on_each_member's_sign": {"agree": 3, "disagree": 0}, "on_each_pair's_order": {"agree": 3, "disagree": 0}, "mean_difference": 0.0233, "mean_absolute_difference_as_percent_of_the_mean_size": 4.4, "mean_absolute_difference_in_changes_between_members_as_percent_of_their_mean_size": 5.2}, "RPBE-D3 against r²SCAN+rVV10": {"on_each_member's_sign": {"agree": 3, "disagree": 0}, "on_each_pair's_order": {"agree": 3, "disagree": 0}, "mean_difference": 0.11, "mean_absolute_difference_as_percent_of_the_mean_size": 20.9, "mean_absolute_difference_in_changes_between_members_as_percent_of_their_mean_size": 24.1}, "HSE06-D3 against r²SCAN+rVV10": {"on_each_member's_sign": {"agree": 3, "disagree": 0}, "on_each_pair's_order": {"agree": 3, "disagree": 0}, "mean_difference": 0.0233, "mean_absolute_difference_as_percent_of_the_mean_size": 7.0, "mean_absolute_difference_in_changes_between_members_as_percent_of_their_mean_size": 15.5}, "ωB97M-V against r²SCAN+rVV10": {"on_each_member's_sign": {"agree": 3, "disagree": 0}, "on_each_pair's_order": {"agree": 3, "disagree": 0}, "mean_difference": 0.0967, "mean_absolute_difference_as_percent_of_the_mean_size": 18.4, "mean_absolute_difference_in_changes_between_members_as_percent_of_their_mean_size": 29.3}}}]}